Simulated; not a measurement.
{"formula": "TlZr2(PO4)3", "space_group": "R-3c", "property": "phonon spectrum", "method": {"name": "harmonic phonons by finite displacements in r²SCAN", "program": "The DFT code for the forces and phonopy 4.13 for the interpolation, with our own scripts for the force constants and sums", "known_error": "In our tests of r²SCAN on insulators without moments, the highest optical frequency at Γ, without any longitudinal shift, was typically 1.3% from the measured one (91 crystals) and the entropy at 298 K 1.2% (62), with nine in ten within about 6 and 4%, but one soft polar mode was 30% too low."}, "notes": ["The force constants are from frozen waves at 4 distinct wavevectors, on a superlattice that is at least 17 Å across.", "The LO–TO splitting is from Born charges and ε∞ found by perturbation theory with r²SCAN.", "The optical frequencies at Γ are without the shift of the longitudinal modes.", "The sums over the modes are given whether or not the crystal survives to each temperature, and leave out anharmonicity and thermal expansion.", "An instability between the calculated wavevectors could be missed, as could a weak one to a uniform strain.", "The Debye temperature is that of a Debye spectrum with the same mean frequency, and can lie far from the usual one, which rests on the sound waves.", "The dispersion's lines are in the reciprocal axes of the conventional cell, and run from Γ up to the wave that doubles the primitive cell. A point with * is interpolated, which is least sure for the lowest branches, and can make a real mode imaginary. At ζ = 0 the longitudinal modes have their shift for that direction. Only the lowest and the highest modes are listed, and … stands for the rest.", "Wavevectors q are in the reciprocal axes of the conventional cell.", "The vibrations are calculated without spin–orbit coupling, which can shift them with such heavy atoms.", "The remaining notes are on the crystal's structure and ground state.", "The gap in r²SCAN is typically 20 to 30% too narrow, by our tests.", "With spin–orbit coupling a gap in r²SCAN is usually too narrow, so it needn't be nearer the real one than the gap without."], "values": {"has_imaginary_modes": false, "highest_frequency_cm-1": 1217, "optical_frequencies_at_gamma_cm-1": [26, 26, 33, 33, 54, 55, 68, 76, 76, 108, 108, 121, 121, 125, 128, 128, 129, 143, 148, 148, 148, 149, 155, 156, 156, 171, 171, 188, 199, 199, 205, 205, 231, 232, 237, 237, 258, 258, 265, 283, 283, 284, 284, 287, 295, 296, 298, 298, 308, 308, 360, 372, 372, 394, 394, 409, 409, 413, 414, 428, 428, 432, 434, 548, 548, 548, 548, 554, 557, 557, 562, 566, 579, 579, 582, 621, 625, 625, 629, 629, 647, 1000, 1000, 1006, 1006, 1007, 1007, 1012, 1012, 1015, 1019, 1025, 1025, 1026, 1031, 1031, 1050, 1050, 1052, 1052, 1052, 1077, 1183, 1192, 1215], "highest_longitudinal_frequency_at_gamma_cm-1": 1217, "frequencies_at_zone_boundary_cm-1": {"q = (0, 1/2, 1)": [22, 25, 25, 26, 52, 57, 61, 67, 74, 81, 86, 86, 90, 94, 94, 105, 108, 111, 115, 116, 126, 131, 139, 146, 148, 155, 159, 174, 183, 190, 194, 203, 207, 216, 220, 224, 230, 232, 243, 246, 252, 253, 283, 284, 286, 296, 300, 302, 305, 311, 319, 320, 326, 328, 380, 381, 384, 389, 404, 408, 420, 423, 424, 431, 434, 435, 546, 549, 553, 555, 559, 561, 561, 564, 566, 573, 574, 577, 622, 626, 627, 632, 640, 645, 1001, 1002, 1005, 1008, 1008, 1009, 1010, 1011, 1016, 1019, 1025, 1030, 1031, 1031, 1049, 1050, 1052, 1058, 1059, 1060, 1160, 1195, 1196, 1208], "q = (0, 0, 3/2)": [23, 23, 23, 23, 57, 57, 69, 69, 92, 92, 92, 92, 99, 99, 99, 99, 127, 127, 127, 127, 129, 129, 143, 143, 173, 173, 173, 173, 175, 175, 192, 192, 214, 214, 214, 214, 221, 221, 221, 221, 240, 240, 290, 290, 290, 290, 290, 290, 303, 303, 303, 303, 382, 382, 382, 382, 396, 396, 419, 419, 419, 419, 420, 420, 436, 436, 553, 553, 553, 553, 558, 558, 566, 566, 566, 566, 574, 574, 628, 628, 628, 628, 638, 638, 1003, 1003, 1003, 1003, 1007, 1007, 1007, 1007, 1013, 1013, 1030, 1030, 1030, 1030, 1050, 1050, 1050, 1050, 1065, 1065, 1177, 1177, 1208, 1208], "q = (1/2, 0, 1/2)": [23, 23, 26, 26, 54, 54, 56, 56, 78, 78, 88, 88, 98, 98, 109, 109, 117, 117, 127, 127, 146, 146, 156, 156, 169, 169, 174, 174, 181, 181, 193, 193, 204, 204, 212, 212, 214, 214, 225, 225, 237, 237, 283, 283, 291, 291, 303, 303, 309, 309, 322, 322, 345, 345, 381, 381, 397, 397, 403, 403, 420, 420, 427, 427, 432, 432, 549, 549, 556, 556, 557, 557, 562, 562, 572, 572, 576, 576, 626, 626, 626, 626, 642, 642, 1002, 1002, 1004, 1004, 1007, 1007, 1011, 1011, 1020, 1020, 1028, 1028, 1031, 1031, 1052, 1052, 1053, 1053, 1061, 1061, 1179, 1179, 1202, 1202]}, "dispersion_cm-1": {"(ζ, 0, 0)": {"ζ = 0": [0, 0, 0, 26, 26, 33, 38, 54, 55, 68, 76, 76, 108, 108, 121, 121, 125, 128, 128, 129, "…", 1077, 1169, 1183, 1192, 1215], "ζ = 3/4*": [23, 23, 24, 26, 54, 55, 65, 66, 79, 80, 82, 89, 93, 99, 108, "…", 1068, 1161, 1194, 1198, 1209], "ζ = 3/2": [22, 25, 25, 26, 52, 57, 61, 67, 74, 81, 86, 86, 90, 94, 94, "…", 1060, 1160, 1195, 1196, 1208]}, "(ζ, ζ, 0)": {"ζ = 0": [0, 0, 0, 26, 26, 33, 38, 54, 55, 68, 76, 76, 108, 108, 121, 121, 125, 128, 128, 129, "…", 1077, 1169, 1183, 1192, 1215], "ζ = 1/3*": [23, 23, 25, 26, 48, 54, 57, 58, 68, 77, 79, 84, 95, 102, 106, 106, "…", 1059, 1171, 1188, 1192, 1207], "ζ = 1/2": [22, 25, 25, 26, 52, 57, 61, 67, 74, 81, 86, 86, 90, 94, 94, "…", 1060, 1160, 1195, 1196, 1208]}, "(0, 0, ζ)": {"ζ = 0": [0, 0, 0, 26, 26, 33, 33, 54, 55, 76, 76, 80, 108, 108, 121, 121, 125, 128, 128, 131, 148, 148, 148, 149, "…", 1077, 1126, 1192, 1215, 1217], "ζ = 3/4*": [22, 22, 26, 26, 54, 55, 55, 56, 58, 83, 83, 83, 99, 99, 103, 119, 119, 132, 132, 134, 142, 142, 146, "…", 1072, 1143, 1197, 1206, 1215], "ζ = 3/2": [23, 23, 23, 23, 57, 57, 69, 69, 92, 92, 92, 92, 99, 99, 99, 99, 127, 127, 127, 127, 129, 129, 143, 143, 173, 173, 173, 173, 175, 175, 192, 192, 214, 214, 214, 214, 221, 221, 221, 221, 240, 240, 290, 290, "…", 1030, 1030, 1030, 1030, 1050, 1050, 1050, 1050, 1065, 1065, 1177, 1177, 1208, 1208]}}, "density_of_states": {"bin_width_cm-1": 100, "percent_of_modes": [13, 17, 15, 10, 7, 11, 6, 0, 0, 0, 18, 2, 1]}, "mean_frequency_cm-1": 465, "mean_frequency_by_element_cm-1": {"Tl": 38, "Zr": 233, "P": 652, "O": 492}, "debye_temperature_of_the_mean_frequency_K": 892, "widest_gap_cm-1": 352, "branch_groups": [{"branches": 42, "range_cm-1": [0, 265], "kinetic_energy_percent": {"O": 57, "Zr": 20, "Tl": 14}}, {"branches": 24, "range_cm-1": [280, 438], "kinetic_energy_percent": {"O": 83, "Zr": 12}}, {"branches": 12, "range_cm-1": [545, 582], "kinetic_energy_percent": {"O": 59, "P": 38}}, {"branches": 6, "range_cm-1": [621, 647], "kinetic_energy_percent": {"O": 66, "P": 30}}, {"branches": 14, "range_cm-1": [999, 1033], "kinetic_energy_percent": {"O": 63, "P": 37}}, {"branches": 6, "range_cm-1": [1049, 1077], "kinetic_energy_percent": {"O": 95}}, {"branches": 4, "range_cm-1": [1126, 1217], "kinetic_energy_percent": {"O": 66, "P": 34}}], "zero_point_energy_meV_per_atom": 86.5, "vibrational_free_energy_meV_per_atom": {"50 K": 86, "100 K": 83, "200 K": 73, "298 K": 55, "600 K": -30, "1000 K": -195}, "vibrational_entropy_J_per_K_mol_atoms": {"50 K": 2.7, "100 K": 6.7, "200 K": 14.0, "298 K": 20.0, "600 K": 33.6, "1000 K": 45.2}, "isochoric_heat_capacity_J_per_K_mol_atoms": {"50 K": 3.8, "100 K": 7.9, "200 K": 13.4, "298 K": 16.7, "600 K": 21.7, "1000 K": 23.6}, "isochoric_specific_heat_at_298_K_J_per_g_K": 0.449, "mean_on_site_force_constant_N_per_m": {"Tl": 27, "Zr": 388, "P": 1005, "O": 344}, "rms_displacement_along_one_axis_at_298_K_Å": {"Tl": 0.202, "Zr": 0.066, "P": 0.073, "O": 0.117}, "rms_displacement_along_one_axis_at_0_K_Å": {"Tl": 0.052, "Zr": 0.033, "P": 0.04, "O": 0.064}, "rms_displacement_by_axis_at_298_K_Å": {"Tl": {"c": 0.108, "perpendicular to c": 0.236}, "Zr": {"c": 0.061, "perpendicular to c": 0.069}, "P": {"c": 0.072, "perpendicular to c": 0.074}, "O": {"c": 0.113, "perpendicular to c": 0.119}}}, "structure": {"cell": {"a": 8.724, "c": 24.451}, "sites": [["Tl", "6b", 0, 0, 0], ["Zr", "12c", 0, 0, 0.1509], ["P", "18e", 0.285, 0, 0.25], ["O", "36f", 0.0264, 0.2016, 0.9009], ["O", "36f", 0.0525, 0.2132, 0.2006]], "relaxed_in": "r²SCAN", "starting_structure": "a guess, made by putting other elements into another crystal's structure, and relaxing or resizing it with learned potentials"}, "ground_state": {"method": "r²SCAN", "program": "dft", "energy_above_hull_meV_per_atom": 0, "magnetic_order": "none"}, "notes_on_the_results": {"notes": ["The zone's boundary is listed only where a wave doubles the cell. The softest mode there has 97% of its kinetic energy on Tl, and moves the atoms mostly perpendicular to c. Tl moves furthest."]}, "run_times": {"this_property": ["r²SCAN single point (36 atoms, 32 k-points): 47 s on 4 vCPUs (Intel Xeon).", "r²SCAN single point, 85 runs: from 11 s (36 atoms, 32 k-points) to 57 s (72 atoms, 16 k-points) on 16 vCPUs, summing to 47 min.", "r²SCAN DFPT permittivity and Born charges with their ground state (36 atoms, 25 k-points, further k-points of its own for the field's response): 27 s on 16 vCPUs (Intel Xeon).", "phonopy, phonon spectrum and thermal properties from given force constants (36 atoms): 29 s on 4 vCPUs (Intel Xeon).", "phonopy, phonon density of states from given force constants (36 atoms): 12 s on 4 vCPUs (Intel Xeon).", "phonopy, phonon dispersion from given force constants (36 atoms): 2 s on 4 vCPUs (Intel Xeon).", "Together these used 13 vCPU-hours."]}}